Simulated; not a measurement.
{"material": "Ibam SiSe₂(110) on I4₁/amd NbBO₄(110)", "family": "junctions of semiconductors and insulators", "design": {"substrate": "NbBO4", "film": "SiSe2", "fit": 1}, "method": "One abrupt interface between two stoichiometric slabs in vacuum, at 0 K, with the film strained to the substrate. Indices are on the axes of each space group's standard setting. Each crystal was relaxed beforehand in r²SCAN+rVV10 in VASP. The learned potential PET-MAD ranked its faces and endings, and with D3 chose the arrangement, and but for magnetic metals and some other magnets set the film's thinning and inner displacements and each slab's far face, which DFT holds as they are. r²SCAN+rVV10 in our DFT code (PAW, 480 eV, dipole correction) relaxed up to 6 Å on each side of the interface, and the same atoms of each slab alone, for up to three pairs of endings. The values are those of the pair with the highest work of separation less the cost of its two cuts, which is the potential's less what the bare slabs gain in DFT. Band edges are those of the unstrained bulk crystals in HSE06, plus any spin–orbit shift from r²SCAN in VASP, lined up by the atoms' potentials in each slab's middle, and followed to the interface along any field there.", "check_against_measurements": {"summary": "The valence offsets were compared with published measurements on 103 pairs, whatever face was measured, and the conduction offsets on 40, many of them derived from measured gaps. They were 0.91 and 0.93 eV off (root mean square). Half of the valence offsets were within 0.38 eV, but 19 missed by over 1 eV, and the worst by 3.9 eV. Sorted afterwards, those with a face that is said to be made neutral by a partly filled plane, or with a warning of a field, did no better than predicting no change, and those with a gap of over 6 eV were about 1.2 eV off. The work and the dipole are unchecked. About a fifth of the library was added after this comparison: most of its magnets, ordered alloys and semimetals, every crystal of over 24 atoms, and those with Pr, Nd or a noble gas.", "properties": {"valence offset": {"bar": "missed, with a mean error in a change of 0.92 eV, against a bar of 0.35 and 1.76 for predicting no change", "least_change_taken_as_resolved": "0.95 eV"}, "conduction offset": {"bar": "missed, with a mean error in a change of 0.70 eV, against a bar of 0.35 and 1.42 for predicting no change", "least_change_taken_as_resolved": "0.95 eV"}}}, "known_limit": "Our DFT code often warns that a k-mesh, which is shifted off Γ, lacks the crystal's symmetry. For 107 bulk crystals with that warning, the HSE06 gaps were within 0.1 eV of VASP's. Its effect on the slabs is untested.", "warnings": ["Nothing tests how far the two crystals would react in time, or whether this interface could be grown. Other faces, endings or oxygen contents can give very different values."], "caution": "Some of these results are doubtful; see the notes after them.", "substrate": {"formula": "NbBO4", "space_group": "I4_1/amd", "lattice_lengths_A": [6.216, 6.216, 5.482], "face": "(110)", "cells_in_the_ending": 1, "outer_planes_before_relaxing": "O₂, NbB at 0.8 Å, O₂ at 1.6 Å, O₂ at 2.2 Å", "on_the_relaxed_bare_face": "each element's outermost atom lies at a depth of 0.0 Å for O, 1.3 Å for B and 1.4 Å for Nb", "hse06_gap_eV": 4.3, "r2scan_rvv10_gap_without_spin_orbit_coupling_eV": 3.18, "spin_orbit_coupling_included": true, "bare_ionisation_energy_eV": 9.49, "bare_electron_affinity_eV": 5.19}, "film": {"formula": "SiSe2", "space_group": "Ibam", "lattice_lengths_A": [6.008, 9.642, 5.851], "face": "(110)", "cells_in_the_ending": 1, "outer_planes_before_relaxing": "Se, Se at 1.3 Å, Si₂ at 1.7 Å, Se at 2.2 Å", "on_the_relaxed_bare_face": "each element's outermost atom lies at a depth of 0.0 Å for Se and 1.7 Å for Si", "note": "The lattice lengths are the unstrained crystal's, and the bare levels the strained film's.", "hse06_gap_eV": 2.66, "r2scan_rvv10_gap_without_spin_orbit_coupling_eV": 2.04, "spin_orbit_coupling_included": true, "bare_ionisation_energy_eV": 6.15, "bare_electron_affinity_eV": 3.5}, "fit": "3 cells of SiSe₂(110) on 4 of NbBO₄(110), with [1-1-3] along [1-1-1], in 96.4 Å² and 264 atoms; the film is strained by +0.2% and −3.5% in the plane and +0.8% along its normal", "values": {"valence_offset_eV": 2.99, "conduction_offset_eV": 1.34, "work_of_separation_J_per_m2": 0.13, "shortest_distance_across_A": 3.05, "interface_dipole_eV": -0.35, "alignment": "staggered (type II), with the lower conduction edge in NbBO₄ and the higher valence edge in SiSe₂"}, "standard_errors": {}, "definitions": {"valence_offset_eV": "The film's valence edge less the substrate's.", "conduction_offset_eV": "The film's conduction edge less the substrate's.", "work_of_separation_J_per_m2": "The energy to part the interface into two relaxed slabs, with the film still strained.", "shortest_distance_across_A": "The shortest distance between an atom of the substrate and one of the film.", "interface_dipole_eV": "How far joining raises the film's levels against the substrate's, from where a common vacuum level puts them."}, "search": ["the learned potential PET-MAD, with D3's dispersion, relaxed 32 placings, and has a work of separation of 0.11 J/m² for this one", "NbBO₄ ends, before relaxing and in one cell of its face, in O₂, NbB at 0.8 Å, O₂ at 1.6 Å, O₂ at 2.2 Å", "SiSe₂ ends, before relaxing and in one cell of its face, in Se, Se at 1.3 Å, Si₂ at 1.7 Å, Se at 2.2 Å"], "other_endings": [], "bonding": "shortest distance across 3.05 Å (Se–O, the film's atom first); contacts within 1.17 times their covalent radii and 0.7 Å of both atoms' shortest: none", "structure": {"cell_A": [[10.36, 0.0, 0.0], [-4.558, 9.304, 0.0], [0.0, 0.0, 53.76]], "symbols": "O O Nb B O O O O Nb B O O O O Nb B O O O O Nb B O O O O Nb B O O O O Nb B O O O O Nb B O O O O Nb B O O O O Nb B O O O O Nb B O O O O Nb B O O O O Nb B O O O O Nb B O O O O Nb B O O O O Nb B O O O O Nb B O O O O Nb B O O O O Nb B O O O O Nb B O O O O Nb B O O O O Nb B O O O O Nb B O O O O Nb B O O O O Nb B O O O O Nb B O O O O Nb B O O O O Nb B O O O O Nb B O O O O Nb B O O O O Nb B O O O O Nb B O O O O Nb B O O Se Se Si Si Se Se Se Se Si Si Se Se Se Se Si Si Se Se Se Se Si Si Se Se Se Se Si Si Se Se Se Se Si Si Se Se Se Se Si Si Se Se Se Se Si Si Se Se Se Se Si Si Se Se Se Se Si Si Se Se Se Se Si Si Se Se Se Se Si Si Se Se", "substrate_atoms": 192, "positions_from_the_learned_potential_A": [[3.9, 1.04, 7.47], [-0.98, 3.6, 7.46], [0.31, 4.65, 8.43], [4.04, 2.32, 8.21], [2.8, 2.06, 9.07], [0.09, 2.6, 9.09], [1.19, 0.37, 9.79], [1.71, 4.28, 9.8], [1.45, 2.33, 10.55], [2.9, 4.65, 10.58], [-0.15, 1.22, 11.36], [3.06, 3.43, 11.35], [0.47, 3.43, 11.97], [2.43, 1.23, 11.97], [4.04, 2.33, 12.75], [0.31, 4.65, 12.75], [-0.86, 4.25, 13.54], [3.76, 0.4, 13.54], [2.62, 2.72, 14.16], [0.28, 1.93, 14.16], [2.9, 4.65, 14.95], [1.45, 2.33, 14.95], [1.29, 3.55, 15.74], [1.61, 1.1, 15.74], [4.2, 1.1, 16.36], [-1.3, 3.55, 16.36], [0.31, 4.65, 17.15], [4.04, 2.33, 17.15], [2.87, 1.93, 17.93], [0.03, 2.72, 17.93], [1.17, 0.4, 18.56], [1.73, 4.25, 18.56], [1.45, 2.33, 19.34], [2.9, 4.65, 19.34], [-0.16, 1.23, 20.14], [3.06, 3.43, 20.13], [0.46, 3.43, 20.75], [2.44, 1.22, 20.75], [4.04, 2.33, 21.54], [0.31, 4.65, 21.52], [-0.88, 4.28, 22.31], [3.78, 0.37, 22.31], [2.68, 2.6, 23.02], [0.22, 2.06, 23.02], [-4.56, 9.3, 23.66], [1.45, 2.32, 23.89], [1.62, 3.6, 24.65], [1.3, 1.05, 24.65], [1.62, 5.7, 7.47], [-3.26, 8.26, 7.46], [2.59, 0.0, 8.43], [1.76, 6.98, 8.21], [0.52, 6.71, 9.07], [-2.19, 7.25, 9.09], [-1.09, 5.02, 9.79], [-0.57, 8.94, 9.8], [-0.83, 6.98, 10.55], [5.18, 0.0, 10.58], [-2.43, 5.87, 11.36], [0.78, 8.08, 11.35], [-1.81, 8.08, 11.97], [0.15, 5.88, 11.97], [1.76, 6.98, 12.75], [-1.97, 9.3, 12.75], [-3.14, 8.91, 13.54], [1.48, 5.05, 13.54], [0.34, 7.38, 14.16], [-2.0, 6.58, 14.16], [5.18, 0.0, 14.95], [-0.83, 6.98, 14.95], [-0.99, 8.21, 15.74], [-0.67, 5.75, 15.74], [1.92, 5.75, 16.36], [-3.58, 8.21, 16.36], [-1.97, 9.3, 17.15], [1.76, 6.98, 17.15], [0.59, 6.58, 17.93], [-2.25, 7.38, 17.93], [-1.11, 5.05, 18.56], [-0.55, 8.91, 18.56], [-0.83, 6.98, 19.34], [5.18, 0.0, 19.34], [-2.44, 5.88, 20.13], [0.78, 8.08, 20.14], [-1.81, 8.08, 20.75], [0.16, 5.87, 20.76], [1.76, 6.97, 21.55], [-1.97, 9.3, 21.51], [-3.16, 8.93, 22.31], [1.51, 5.02, 22.31], [0.41, 7.24, 23.03], [-2.06, 6.7, 23.01], [8.07, 4.65, 23.66], [-0.83, 6.97, 23.89], [-0.68, 8.26, 24.64], [-1.0, 5.7, 24.65], [9.08, 1.04, 7.47], [4.2, 3.6, 7.46], [5.49, 4.65, 8.43], [9.22, 2.32, 8.21], [7.98, 2.06, 9.07], [5.27, 2.6, 9.09], [6.37, 0.37, 9.79], [6.89, 4.28, 9.8], [6.63, 2.33, 10.55], [8.08, 4.65, 10.58], [5.03, 1.22, 11.36], [8.24, 3.43, 11.35], [5.65, 3.43, 11.97], [7.61, 1.23, 11.97], [9.22, 2.33, 12.75], [5.49, 4.65, 12.75], [4.32, 4.25, 13.54], [8.94, 0.4, 13.54], [7.8, 2.72, 14.16], [5.46, 1.93, 14.16], [-2.28, 4.65, 14.95], [6.63, 2.33, 14.95], [6.47, 3.55, 15.74], [6.79, 1.1, 15.74], [9.38, 1.1, 16.36], [3.88, 3.55, 16.36], [5.49, 4.65, 17.15], [-1.14, 2.33, 17.15], [8.05, 1.93, 17.93], [5.21, 2.72, 17.93], [6.35, 0.4, 18.56], [6.91, 4.25, 18.56], [6.63, 2.33, 19.34], [-2.28, 4.65, 19.34], [5.02, 1.22, 20.13], [8.24, 3.43, 20.14], [5.64, 3.43, 20.74], [7.61, 1.22, 20.76], [-1.14, 2.33, 21.55], [5.49, 4.65, 21.51], [4.3, 4.28, 22.3], [8.96, 0.37, 22.32], [7.87, 2.6, 23.04], [5.4, 2.05, 23.0], [0.62, 9.3, 23.65], [6.61, 2.33, 23.88], [6.73, 3.63, 24.61], [6.45, 1.06, 24.65], [6.8, 5.7, 7.47], [1.92, 8.26, 7.46], [7.77, 0.0, 8.43], [6.94, 6.98, 8.21], [5.7, 6.71, 9.07], [2.99, 7.25, 9.09], [4.09, 5.02, 9.79], [4.61, 8.94, 9.8], [4.35, 6.98, 10.55], [10.36, 0.0, 10.58], [2.75, 5.87, 11.36], [5.96, 8.08, 11.35], [3.37, 8.08, 11.97], [5.33, 5.88, 11.97], [-3.42, 6.98, 12.75], [7.77, 0.0, 12.75], [2.04, 8.91, 13.54], [6.66, 5.05, 13.54], [5.53, 7.38, 14.16], [3.18, 6.58, 14.16], [-4.56, 9.3, 14.95], [4.35, 6.98, 14.95], [4.19, 8.21, 15.74], [4.51, 5.75, 15.74], [7.1, 5.75, 16.36], [1.6, 8.21, 16.36], [7.77, 0.0, 17.15], [6.94, 6.98, 17.15], [5.77, 6.58, 17.93], [2.94, 7.38, 17.93], [4.07, 5.05, 18.56], [4.63, 8.91, 18.56], [4.35, 6.98, 19.34], [-4.56, 9.3, 19.34], [2.75, 5.88, 20.14], [5.96, 8.08, 20.13], [3.37, 8.08, 20.75], [5.34, 5.87, 20.74], [-3.42, 6.98, 21.54], [3.21, 9.3, 21.52], [2.02, 8.93, 22.31], [6.69, 5.02, 22.3], [5.58, 7.25, 23.01], [3.12, 6.7, 23.03], [2.91, 4.64, 23.66], [4.37, 6.96, 23.88], [4.52, 8.25, 24.65], [4.25, 5.68, 24.61], [3.78, 7.56, 46.3], [5.27, 4.4, 44.9], [2.45, 8.18, 44.57], [4.93, 6.63, 44.57], [-3.28, 7.32, 44.28], [3.6, 7.26, 42.83], [-0.2, 1.15, 41.11], [-3.32, 7.24, 39.85], [-1.19, 7.88, 39.38], [0.88, 0.14, 39.37], [3.43, 6.98, 38.92], [9.84, 0.66, 37.65], [6.81, 6.86, 35.97], [3.27, 6.74, 34.7], [5.41, 7.38, 34.24], [2.92, 8.94, 34.23], [9.61, 0.28, 33.77], [6.49, 6.36, 32.51], [3.22, 6.36, 30.77], [9.64, 0.18, 29.43], [1.43, 0.87, 29.11], [-0.67, 8.63, 29.13], [6.45, 6.17, 28.61], [-1.98, 9.24, 27.39], [-1.6, 4.46, 46.3], [-0.12, 1.3, 44.9], [7.42, 5.08, 44.57], [-0.46, 3.53, 44.57], [1.7, 4.22, 44.28], [-1.79, 4.16, 42.83], [0.21, 7.36, 41.11], [1.65, 4.14, 39.85], [3.79, 4.78, 39.38], [1.3, 6.34, 39.37], [8.41, 3.88, 38.92], [-0.1, 6.86, 37.65], [1.42, 3.76, 35.97], [8.25, 3.64, 34.7], [0.02, 4.28, 34.24], [-2.47, 5.84, 34.23], [-0.33, 6.48, 33.77], [1.1, 3.26, 32.51], [8.04, 3.34, 30.76], [-0.34, 6.39, 29.47], [1.81, 7.05, 29.11], [4.29, 5.5, 28.95], [1.07, 3.09, 28.77], [2.89, 6.2, 27.31], [3.37, 1.36, 46.3], [0.29, 7.5, 44.9], [2.03, 1.98, 44.57], [4.51, 0.43, 44.57], [6.67, 1.11, 44.28], [3.18, 1.06, 42.83], [5.18, 4.25, 41.11], [6.62, 1.04, 39.85], [8.76, 1.68, 39.38], [6.27, 3.24, 39.37], [3.02, 0.78, 38.92], [4.87, 3.76, 37.65], [6.39, 0.65, 35.97], [2.86, 0.54, 34.7], [5.0, 1.18, 34.24], [2.5, 2.74, 34.23], [4.64, 3.38, 33.77], [6.08, 0.16, 32.51], [2.76, 0.27, 30.87], [4.62, 3.26, 29.13], [6.79, 3.93, 28.94], [-1.08, 2.4, 29.09], [1.48, 9.29, 28.79], [8.0, 2.94, 27.3]], "relaxed_positions_A": [[3.9, 1.04, 7.47], [-0.98, 3.6, 7.46], [0.31, 4.65, 8.43], [4.04, 2.32, 8.21], [2.8, 2.06, 9.07], [0.09, 2.6, 9.09], [1.19, 0.37, 9.79], [1.71, 4.28, 9.8], [1.45, 2.33, 10.55], [2.9, 4.65, 10.58], [-0.15, 1.22, 11.36], [3.06, 3.43, 11.35], [0.47, 3.43, 11.97], [2.43, 1.23, 11.97], [4.04, 2.33, 12.75], [0.31, 4.65, 12.75], [-0.86, 4.25, 13.54], [3.76, 0.4, 13.54], [2.62, 2.72, 14.16], [0.28, 1.93, 14.16], [2.9, 4.65, 14.95], [1.45, 2.33, 14.95], [1.29, 3.55, 15.74], [1.61, 1.1, 15.74], [4.2, 1.1, 16.36], [-1.3, 3.55, 16.36], [0.31, 4.65, 17.15], [4.04, 2.33, 17.15], [2.87, 1.93, 17.93], [0.03, 2.72, 17.93], [1.17, 0.4, 18.56], [1.73, 4.25, 18.56], [1.45, 2.33, 19.34], [2.9, 4.65, 19.34], [-0.16, 1.23, 20.14], [3.05, 3.42, 20.13], [0.47, 3.43, 20.75], [2.43, 1.22, 20.75], [4.04, 2.32, 21.55], [0.31, 4.65, 21.52], [-0.88, 4.27, 22.31], [3.78, 0.38, 22.31], [2.69, 2.61, 23.02], [0.22, 2.05, 23.02], [-4.56, 9.3, 23.66], [1.45, 2.33, 23.89], [1.6, 3.61, 24.63], [1.31, 1.04, 24.63], [1.62, 5.7, 7.47], [-3.26, 8.26, 7.46], [2.59, 0.0, 8.43], [1.76, 6.98, 8.21], [0.52, 6.71, 9.07], [-2.19, 7.25, 9.09], [-1.09, 5.02, 9.79], [-0.57, 8.94, 9.8], [-0.83, 6.98, 10.55], [5.18, 0.0, 10.58], [-2.43, 5.87, 11.36], [0.78, 8.08, 11.35], [-1.81, 8.08, 11.97], [0.15, 5.88, 11.97], [1.76, 6.98, 12.75], [-1.97, 9.3, 12.75], [-3.14, 8.91, 13.54], [1.48, 5.05, 13.54], [0.34, 7.38, 14.16], [-2.0, 6.58, 14.16], [5.18, 0.0, 14.95], [-0.83, 6.98, 14.95], [-0.99, 8.21, 15.74], [-0.67, 5.75, 15.74], [1.92, 5.75, 16.36], [-3.58, 8.21, 16.36], [-1.97, 9.3, 17.15], [1.76, 6.98, 17.15], [0.59, 6.58, 17.93], [-2.25, 7.38, 17.93], [-1.11, 5.05, 18.56], [-0.55, 8.91, 18.56], [-0.83, 6.98, 19.34], [5.18, 0.0, 19.34], [-2.43, 5.88, 20.13], [0.78, 8.08, 20.14], [-1.81, 8.08, 20.75], [0.15, 5.88, 20.75], [1.76, 6.98, 21.56], [-1.97, 9.3, 21.52], [-3.16, 8.92, 22.31], [1.5, 5.03, 22.31], [0.4, 7.26, 23.02], [-2.06, 6.69, 23.02], [8.07, 4.66, 23.67], [-0.83, 6.97, 23.89], [-0.69, 8.26, 24.63], [-0.98, 5.69, 24.63], [9.08, 1.04, 7.47], [4.2, 3.6, 7.46], [5.49, 4.65, 8.43], [9.22, 2.32, 8.21], [7.98, 2.06, 9.07], [5.27, 2.6, 9.09], [6.37, 0.37, 9.79], [6.89, 4.28, 9.8], [6.63, 2.33, 10.55], [8.08, 4.65, 10.58], [5.03, 1.22, 11.36], [8.24, 3.43, 11.35], [5.65, 3.43, 11.97], [7.61, 1.23, 11.97], [9.22, 2.33, 12.75], [5.49, 4.65, 12.75], [4.32, 4.25, 13.54], [8.94, 0.4, 13.54], [7.8, 2.72, 14.16], [5.46, 1.93, 14.16], [-2.28, 4.65, 14.95], [6.63, 2.33, 14.95], [6.47, 3.55, 15.74], [6.79, 1.1, 15.74], [9.38, 1.1, 16.36], [3.88, 3.55, 16.36], [5.49, 4.65, 17.15], [-1.14, 2.33, 17.15], [8.05, 1.93, 17.93], [5.21, 2.72, 17.93], [6.35, 0.4, 18.56], [6.91, 4.25, 18.56], [6.63, 2.33, 19.34], [-2.28, 4.65, 19.34], [5.02, 1.23, 20.13], [8.24, 3.43, 20.14], [5.65, 3.43, 20.74], [7.61, 1.23, 20.76], [-1.14, 2.33, 21.56], [5.49, 4.65, 21.51], [4.3, 4.27, 22.3], [8.96, 0.38, 22.31], [7.87, 2.61, 23.04], [5.4, 2.04, 23.0], [0.62, 9.3, 23.66], [6.61, 2.34, 23.87], [6.71, 3.63, 24.59], [6.47, 1.05, 24.63], [6.8, 5.7, 7.47], [1.92, 8.26, 7.46], [7.77, 0.0, 8.43], [6.94, 6.98, 8.21], [5.7, 6.71, 9.07], [2.99, 7.25, 9.09], [4.09, 5.02, 9.79], [4.61, 8.94, 9.8], [4.35, 6.98, 10.55], [10.36, 0.0, 10.58], [2.75, 5.87, 11.36], [5.96, 8.08, 11.35], [3.37, 8.08, 11.97], [5.33, 5.88, 11.97], [-3.42, 6.98, 12.75], [7.77, 0.0, 12.75], [2.04, 8.91, 13.54], [6.66, 5.05, 13.54], [5.53, 7.38, 14.16], [3.18, 6.58, 14.16], [-4.56, 9.3, 14.95], [4.35, 6.98, 14.95], [4.19, 8.21, 15.74], [4.51, 5.75, 15.74], [7.1, 5.75, 16.36], [1.6, 8.21, 16.36], [7.77, 0.0, 17.15], [6.94, 6.98, 17.15], [5.77, 6.58, 17.93], [2.94, 7.38, 17.93], [4.07, 5.05, 18.56], [4.63, 8.91, 18.56], [4.35, 6.98, 19.34], [-4.56, 9.3, 19.34], [2.75, 5.88, 20.14], [5.96, 8.08, 20.13], [3.37, 8.08, 20.76], [5.33, 5.88, 20.74], [-3.42, 6.98, 21.55], [3.21, 9.3, 21.52], [2.02, 8.92, 22.31], [6.68, 5.03, 22.3], [5.58, 7.26, 23.0], [3.11, 6.69, 23.04], [2.91, 4.65, 23.66], [4.37, 6.97, 23.88], [4.51, 8.25, 24.63], [4.26, 5.67, 24.59], [3.83, 7.53, 46.25], [5.31, 4.38, 44.84], [2.49, 8.15, 44.51], [4.97, 6.6, 44.51], [-3.23, 7.29, 44.22], [3.64, 7.23, 42.77], [-0.16, 1.12, 41.05], [-3.28, 7.21, 39.79], [-1.14, 7.85, 39.32], [0.93, 0.11, 39.32], [3.48, 6.95, 38.86], [9.89, 0.63, 37.59], [6.85, 6.83, 35.91], [3.32, 6.71, 34.65], [5.45, 7.35, 34.18], [2.96, 8.91, 34.18], [9.66, 0.25, 33.72], [6.54, 6.33, 32.45], [3.22, 6.4, 30.73], [9.64, 0.19, 29.43], [1.43, 0.88, 29.1], [-0.68, 8.63, 29.1], [6.45, 6.17, 28.52], [-2.0, 9.24, 27.36], [-1.56, 4.43, 46.25], [-0.08, 1.27, 44.84], [7.47, 5.05, 44.51], [-0.42, 3.5, 44.51], [1.74, 4.19, 44.22], [-1.75, 4.13, 42.77], [0.26, 7.33, 41.05], [1.69, 4.11, 39.79], [3.83, 4.75, 39.32], [1.34, 6.31, 39.32], [8.45, 3.85, 38.86], [-0.06, 6.83, 37.59], [1.46, 3.73, 35.91], [8.29, 3.61, 34.65], [0.07, 4.25, 34.18], [-2.42, 5.81, 34.18], [-0.29, 6.45, 33.72], [1.15, 3.23, 32.45], [8.06, 3.38, 30.73], [-0.35, 6.39, 29.45], [1.8, 7.06, 29.08], [4.29, 5.51, 28.91], [1.08, 3.1, 28.72], [2.87, 6.19, 27.27], [3.41, 1.33, 46.25], [0.34, 7.48, 44.84], [2.08, 1.95, 44.51], [4.56, 0.4, 44.51], [6.71, 1.09, 44.22], [3.23, 1.03, 42.77], [5.23, 4.23, 41.05], [6.67, 1.01, 39.79], [8.8, 1.65, 39.32], [6.31, 3.21, 39.32], [3.06, 0.75, 38.86], [4.91, 3.73, 37.59], [6.44, 0.63, 35.91], [2.9, 0.51, 34.65], [5.04, 1.15, 34.18], [2.55, 2.71, 34.18], [4.69, 3.35, 33.72], [6.12, 0.13, 32.45], [2.77, 0.28, 30.85], [4.63, 3.26, 29.14], [6.8, 3.95, 28.91], [-1.07, 2.41, 29.07], [1.47, 9.29, 28.71], [8.01, 2.94, 27.27]], "largest_force_eV_per_A": 0.028}, "notes_on_the_results": {"warnings": ["Alone, the slab of NbBO₄ has rearranged, moving an atom of O by 1.3 Å. Its bare levels are that slab's, and the work is measured against it."]}, "run_times": ["structure search with the learned potential PET-MAD and D3 (264 atoms): 627 s on 16 vCPUs (Intel Xeon).", "r²SCAN+rVV10 potentials and edges of a bulk crystal in our DFT code, 2 runs (6 to 12 atoms): 6 s each on 16 vCPUs (AMD EPYC).", "HSE06 band edges of a bulk crystal in our DFT code, 2 runs (6 to 12 atoms): 11 s each on 16 vCPUs (AMD EPYC).", "r²SCAN+rVV10 relaxation of a slab in our DFT code, 3 runs (72 to 264 atoms): 114 to 943 s each on 16 vCPUs (Intel Xeon).", "r²SCAN+rVV10 single point of a slab in our DFT code, 3 runs (72 to 264 atoms): 38 to 305 s each on 16 vCPUs (Intel Xeon)."]}